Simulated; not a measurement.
{"material": "F-43m ZnTe(110) on F-43m AlAs(100)", "family": "junctions of semiconductors and insulators", "design": {"substrate": "AlAs", "film": "ZnTe", "fit": 1}, "method": "One abrupt interface between two stoichiometric slabs in vacuum, at 0 K, with the film strained to the substrate. Indices are on the axes of each space group's standard setting. Each crystal was relaxed beforehand in r²SCAN+rVV10 in VASP. The learned potential PET-MAD ranked its faces and endings, and with D3 chose the arrangement, and but for magnetic metals and some other magnets set the film's thinning and inner displacements and each slab's far face, which DFT holds as they are. r²SCAN+rVV10 in our DFT code (PAW, 480 eV, dipole correction) relaxed up to 6 Å on each side of the interface, and the same atoms of each slab alone, for up to three pairs of endings. The values are those of the pair with the highest work of separation less the cost of its two cuts, which is the potential's less what the bare slabs gain in DFT. Band edges are those of the unstrained bulk crystals in HSE06, plus any spin–orbit shift from r²SCAN in VASP, lined up by the atoms' potentials in each slab's middle, and followed to the interface along any field there.", "check_against_measurements": {"summary": "The valence offsets were compared with published measurements on 103 pairs, whatever face was measured, and the conduction offsets on 40, many of them derived from measured gaps. They were 0.91 and 0.93 eV off (root mean square). Half of the valence offsets were within 0.38 eV, but 19 missed by over 1 eV, and the worst by 3.9 eV. Sorted afterwards, those with a face that is said to be made neutral by a partly filled plane, or with a warning of a field, did no better than predicting no change, and those with a gap of over 6 eV were about 1.2 eV off. The work and the dipole are unchecked. About a fifth of the library was added after this comparison: most of its magnets, ordered alloys and semimetals, every crystal of over 24 atoms, and those with Pr, Nd or a noble gas.", "properties": {"valence offset": {"bar": "missed, with a mean error in a change of 0.92 eV, against a bar of 0.35 and 1.76 for predicting no change", "least_change_taken_as_resolved": "0.95 eV"}, "conduction offset": {"bar": "missed, with a mean error in a change of 0.70 eV, against a bar of 0.35 and 1.42 for predicting no change", "least_change_taken_as_resolved": "0.95 eV"}}}, "known_limit": "Our DFT code often warns that a k-mesh, which is shifted off Γ, lacks the crystal's symmetry. For 107 bulk crystals with that warning, the HSE06 gaps were within 0.1 eV of VASP's. Its effect on the slabs is untested.", "warnings": ["Nothing tests how far the two crystals would react in time, or whether this interface could be grown. Other faces, endings or oxygen contents can give very different values."], "caution": "Some of these results are doubtful; see the notes after them.", "substrate": {"formula": "AlAs", "space_group": "F-43m", "lattice_lengths_A": [5.667, 5.667, 5.667], "face": "(100)", "cells_in_the_ending": 2, "outer_planes_before_relaxing": "As, Al₂ at 1.4 Å, As₂ at 2.8 Å", "on_the_relaxed_bare_face": "each element's outermost atom lies at a depth of 0.0 Å for As and 1.8 Å for Al", "hse06_gap_eV": 1.98, "r2scan_rvv10_gap_without_spin_orbit_coupling_eV": 1.76, "spin_orbit_coupling_included": true, "bare_ionisation_energy_eV": 6.66, "bare_electron_affinity_eV": 4.69}, "film": {"formula": "ZnTe", "space_group": "F-43m", "lattice_lengths_A": [6.085, 6.085, 6.085], "face": "(110)", "cells_in_the_ending": 1, "outer_planes_before_relaxing": "ZnTe, ZnTe at 2.2 Å", "on_the_relaxed_bare_face": "each element's outermost atom lies at a depth of 0.0 Å for Te and 0.7 Å for Zn", "note": "The lattice lengths are the unstrained crystal's, and the bare levels the strained film's.", "hse06_gap_eV": 2.03, "r2scan_rvv10_gap_without_spin_orbit_coupling_eV": 1.83, "spin_orbit_coupling_included": true, "bare_ionisation_energy_eV": 5.38, "bare_electron_affinity_eV": 3.34}, "fit": "6 cells of ZnTe(110) on 10 of AlAs(100), with [1-10] along [02-1], in 160.6 Å² and 248 atoms; the film is strained by +4.1% and −1.8% in the plane and −1.3% along its normal", "values": {"valence_offset_eV": 0.12, "conduction_offset_eV": 0.17, "work_of_separation_J_per_m2": 0.84, "shortest_distance_across_A": 2.32, "interface_dipole_eV": -1.17, "alignment": "between types I and II, as the two valence edges are nearly level"}, "standard_errors": {}, "definitions": {"valence_offset_eV": "The film's valence edge less the substrate's.", "conduction_offset_eV": "The film's conduction edge less the substrate's.", "work_of_separation_J_per_m2": "The energy to part the interface into two relaxed slabs, with the film still strained.", "shortest_distance_across_A": "The shortest distance between an atom of the substrate and one of the film.", "interface_dipole_eV": "How far joining raises the film's levels against the substrate's, from where a common vacuum level puts them."}, "search": ["the learned potential PET-MAD, with D3's dispersion, relaxed 32 placings of 2 pairs of endings, and has a work of separation of 0.72 J/m² for this one", "AlAs(100) is made neutral by a partly filled outer plane, and ends, before relaxing and in 2 cells of its face, in As, Al₂ at 1.4 Å, As₂ at 2.8 Å", "ZnTe ends, before relaxing and in one cell of its face, in ZnTe, ZnTe at 2.2 Å"], "other_endings": ["in the same DFT with AlAs ending in Al, As₂ at 1.4 Å, Al₂ at 2.8 Å, which ranks 0.23 J/m² behind: valence offset −0.20 eV, conduction offset −0.14 eV, dipole −0.55 eV and work of separation 0.30 J/m², with a bare ionisation energy of 5.73 eV for AlAs and Zn–As nearest across (its joined cell's furthest atom, of Al, moved 2.07 Å; less sure, for a rearranged joined cell and a rearranged bare slab)"], "bonding": "shortest distance across 2.32 Å (Zn–As, the film's atom first); contacts within 1.17 times their covalent radii and 0.7 Å of both atoms' shortest: Zn–As 2.5 per nm² at 2.32–2.48 Å, Zn–Al 1.9 per nm² at 2.41–2.78 Å, Te–As 1.2 per nm² at 2.61–2.62 Å, Te–Al 3.7 per nm² at 2.67–2.75 Å", "structure": {"cell_A": [[-4.007, 12.022, 0.0], [-12.022, -4.007, 0.0], [0.0, 0.0, 51.84]], "symbols": "As Al Al As As Al Al As As Al Al As As Al Al As As Al Al As As Al Al As As Al Al As As Al Al As As Al Al As As Al Al As As Al Al As As Al Al As As Al Al As As Al Al As As Al Al As As Al Al As As Al Al As As Al Al As As Al Al As As Al Al As As Al Al As As Al Al As As Al Al As As Al Al As As Al Al As As Al Al As As Al Al As As Al Al As As Al Al As As Al Al As As Al Al As As Al Al As As Al Al As As Al Al As As Al Al As Zn Te Zn Te Zn Te Zn Te Zn Te Zn Te Zn Te Zn Te Zn Te Zn Te Zn Te Zn Te Zn Te Zn Te Zn Te Zn Te Zn Te Zn Te Zn Te Zn Te Zn Te Zn Te Zn Te Zn Te Zn Te Zn Te Zn Te Zn Te Zn Te Zn Te Zn Te Zn Te Zn Te Zn Te Zn Te Zn Te Zn Te Zn Te Zn Te Zn Te Zn Te Zn Te Zn Te Zn Te Zn Te Zn Te Zn Te Zn Te Zn Te Zn Te Zn Te Zn Te Zn Te Zn Te", "substrate_atoms": 140, "positions_from_the_learned_potential_A": [[-10.02, 3.98, 6.72], [-11.5, 4.01, 8.51], [-8.54, 4.01, 8.52], [-8.01, 6.01, 9.83], [-8.01, 2.0, 9.83], [-10.02, 6.03, 11.26], [-10.02, 1.98, 11.26], [-10.02, 4.01, 12.67], [-6.01, 4.01, 12.67], [-8.01, 0.0, 14.09], [-8.01, 4.01, 14.09], [-8.01, 6.01, 15.5], [-8.01, 2.0, 15.5], [-10.02, 6.01, 16.92], [-10.02, 2.0, 16.92], [-10.02, 4.01, 18.34], [-6.01, 4.01, 18.34], [-8.01, 0.0, 19.75], [-8.01, 4.01, 19.75], [-7.96, 6.03, 21.21], [-7.96, 1.99, 21.22], [-5.9, 1.97, 22.62], [-5.88, 6.01, 22.53], [-9.9, 4.04, 24.02], [-5.91, 4.02, 23.95], [-8.01, 0.67, 25.14], [-7.86, 4.44, 25.38], [-7.33, 2.34, 26.74], [-14.02, 7.99, 6.72], [-15.51, 8.01, 8.51], [-12.55, 8.02, 8.52], [-8.01, -2.0, 9.83], [-12.02, 6.01, 9.83], [-10.02, -1.98, 11.26], [-14.02, 5.99, 11.26], [-14.03, 8.01, 12.67], [-10.02, 8.01, 12.67], [-12.02, 4.01, 14.09], [-12.02, 8.01, 14.09], [-8.01, -2.0, 15.5], [-12.02, 6.01, 15.5], [-10.02, -2.0, 16.92], [-14.03, 6.01, 16.92], [-14.03, 8.01, 18.34], [-10.02, 8.01, 18.34], [-12.02, 4.01, 19.75], [-12.02, 8.01, 19.75], [-8.08, -2.0, 21.16], [-11.93, 6.04, 21.15], [-9.95, 6.08, 22.64], [-6.14, -1.97, 22.6], [-14.2, 7.97, 23.88], [-10.35, 8.12, 24.14], [-12.06, 4.5, 24.91], [-12.43, 7.9, 25.51], [-12.9, 5.78, 26.69], [-2.0, 3.98, 6.72], [-3.48, 4.01, 8.51], [-12.55, 0.0, 8.52], [-12.02, 2.0, 9.83], [-12.02, -2.0, 9.83], [-14.03, 2.03, 11.26], [-2.0, 1.98, 11.26], [-2.0, 4.01, 12.67], [-10.02, 0.0, 12.67], [-0.0, 0.0, 14.09], [-12.02, 0.0, 14.09], [-12.02, 2.0, 15.5], [-12.02, -2.0, 15.5], [-14.03, 2.0, 16.92], [-2.0, 2.0, 16.92], [-2.0, 4.01, 18.34], [-10.02, 0.0, 18.34], [-0.0, 0.0, 19.75], [-12.02, 0.0, 19.75], [-12.0, 2.0, 21.18], [-12.1, -1.99, 21.23], [-10.07, -1.99, 22.57], [-10.01, 2.02, 22.57], [-1.95, 4.02, 24.22], [-10.04, 0.03, 24.02], [-4.14, 11.68, 25.32], [-11.89, -0.38, 25.59], [-11.82, -2.44, 26.74], [-6.01, 7.99, 6.72], [-7.49, 8.01, 8.51], [-4.53, 8.02, 8.52], [-4.01, 10.02, 9.83], [-4.0, 6.01, 9.83], [-6.01, 10.04, 11.26], [-6.01, 5.99, 11.26], [-6.01, 8.01, 12.67], [-14.03, 4.01, 12.67], [-4.01, 4.01, 14.09], [-4.01, 8.01, 14.09], [-4.01, 10.02, 15.5], [-4.01, 6.01, 15.5], [-6.01, 10.02, 16.92], [-6.01, 6.01, 16.92], [-6.01, 8.01, 18.34], [-14.03, 4.01, 18.34], [-4.01, 4.01, 19.75], [-4.01, 8.01, 19.75], [-4.08, 10.01, 21.13], [-3.93, 5.99, 21.12], [-1.98, 5.9, 22.57], [-14.02, 6.06, 22.38], [-5.89, 7.97, 23.96], [-14.04, 4.04, 23.73], [-4.05, 4.37, 25.48], [-3.89, 8.7, 25.2], [-3.67, 6.62, 26.48], [-6.01, -0.02, 6.72], [-7.49, -0.0, 8.51], [-4.53, 0.0, 8.52], [-4.01, 2.0, 9.83], [-8.01, 10.02, 9.83], [-6.01, 2.03, 11.26], [-10.02, 9.99, 11.26], [-6.01, 0.0, 12.67], [-2.0, 0.0, 12.67], [-8.01, 8.01, 14.09], [-4.01, 0.0, 14.09], [-4.01, 2.0, 15.5], [-8.01, 10.02, 15.5], [-6.01, 2.0, 16.92], [-6.01, -2.0, 16.92], [-6.01, 0.0, 18.34], [-2.0, 0.0, 18.34], [-8.01, 8.01, 19.75], [-4.01, 0.0, 19.75], [-3.96, 2.0, 21.19], [-8.13, 10.0, 21.17], [-6.12, 9.94, 22.53], [-2.05, 1.97, 22.74], [-5.96, -0.03, 24.12], [-2.18, -0.18, 24.02], [-7.3, 7.01, 25.77], [-4.05, -0.87, 25.47], [-8.88, 8.8, 25.97], [-11.02, 7.75, 44.38], [-5.54, 7.35, 45.12], [-6.9, 6.9, 42.91], [-9.08, 8.4, 42.81], [-4.59, 9.89, 40.69], [-5.43, 7.38, 40.73], [-6.91, 6.89, 38.6], [-9.09, 8.39, 38.6], [-10.59, 7.89, 36.47], [-5.42, 7.39, 36.47], [-6.91, 6.89, 34.35], [-9.09, 8.39, 34.35], [-10.63, 7.93, 32.28], [-5.38, 7.43, 32.23], [-6.94, 6.73, 30.27], [-8.94, 8.43, 30.28], [-10.14, 8.33, 28.01], [-5.73, 7.47, 27.92], [-5.01, 9.75, 44.38], [-11.56, 5.34, 45.12], [-12.91, 4.9, 42.91], [-15.09, 6.39, 42.81], [-10.6, 7.89, 40.69], [-11.44, 5.38, 40.73], [-12.92, 4.88, 38.6], [-15.1, 6.38, 38.6], [-4.58, 9.89, 36.47], [-11.43, 5.38, 36.47], [-12.92, 4.88, 34.35], [-15.1, 6.38, 34.35], [-4.49, 9.97, 32.11], [-11.4, 5.42, 32.28], [-12.81, 5.08, 30.09], [-15.12, 6.39, 29.79], [-4.61, 10.0, 27.47], [-10.84, 5.62, 28.26], [-9.69, 3.74, 44.38], [-4.21, 3.34, 45.12], [-5.56, 2.89, 42.91], [-7.74, 4.39, 42.81], [-3.25, 5.88, 40.69], [-4.09, 3.38, 40.73], [-5.58, 2.88, 38.6], [-7.75, 4.38, 38.6], [-9.25, 3.88, 36.47], [-4.08, 3.38, 36.47], [-5.58, 2.88, 34.35], [-7.75, 4.38, 34.35], [-9.26, 3.86, 32.26], [-4.1, 3.37, 32.19], [-5.64, 2.83, 30.12], [-7.82, 4.29, 30.07], [-9.29, 3.38, 27.85], [-3.93, 3.3, 27.98], [-3.68, 5.74, 44.38], [-10.22, 1.33, 45.12], [-11.57, 0.89, 42.91], [-13.76, 2.39, 42.81], [-9.26, 3.88, 40.69], [-10.1, 1.37, 40.73], [-11.59, 0.88, 38.6], [-13.77, 2.38, 38.6], [-3.24, 5.89, 36.47], [-10.09, 1.38, 36.47], [-11.59, 0.88, 34.35], [-13.77, 2.38, 34.35], [-3.3, 5.88, 32.32], [-10.08, 1.36, 32.22], [-11.71, 0.75, 30.26], [-13.64, 2.54, 30.39], [-2.8, 5.59, 28.42], [-10.88, 1.17, 27.8], [-8.35, -0.27, 44.38], [-2.87, -0.67, 45.12], [-4.23, -1.12, 42.91], [-6.41, 0.38, 42.81], [-1.91, 1.88, 40.69], [-2.76, -0.63, 40.73], [-4.24, -1.13, 38.6], [-6.42, 0.37, 38.6], [-7.91, -0.12, 36.47], [-2.75, -0.63, 36.47], [-4.24, -1.13, 34.35], [-6.42, 0.37, 34.35], [-7.94, -0.18, 32.26], [-2.75, -0.63, 32.21], [-4.31, -1.06, 30.13], [-6.55, 0.36, 30.06], [-8.3, 0.31, 27.98], [-2.94, -0.61, 27.91], [-2.34, 1.73, 44.38], [-8.88, -2.67, 45.12], [-10.24, -3.12, 42.91], [-12.42, -1.62, 42.81], [-7.92, -0.13, 40.69], [-8.77, -2.63, 40.73], [-10.25, -3.13, 38.6], [-12.43, -1.63, 38.6], [-1.9, 1.88, 36.47], [-8.76, -2.63, 36.47], [-10.25, -3.13, 34.35], [-12.43, -1.63, 34.35], [-1.95, 1.85, 32.34], [-8.81, -2.67, 32.11], [-10.23, -3.11, 29.82], [-12.47, -1.72, 30.28], [-1.77, 1.79, 28.02], [-8.42, -2.48, 27.72]], "relaxed_positions_A": [[-10.02, 3.98, 6.72], [-11.5, 4.01, 8.51], [-8.54, 4.01, 8.52], [-8.01, 6.01, 9.83], [-8.01, 2.0, 9.83], [-10.02, 6.03, 11.26], [-10.02, 1.98, 11.26], [-10.02, 4.01, 12.67], [-6.01, 4.01, 12.67], [-8.01, 0.0, 14.09], [-8.01, 4.01, 14.09], [-8.01, 6.01, 15.5], [-8.01, 2.0, 15.5], [-10.02, 6.01, 16.92], [-10.02, 2.0, 16.92], [-10.02, 4.01, 18.34], [-6.01, 4.01, 18.34], [-8.01, 0.0, 19.75], [-8.01, 4.01, 19.75], [-8.0, 6.04, 21.22], [-7.97, 2.0, 21.19], [-5.93, 2.01, 22.61], [-5.9, 6.03, 22.54], [-9.96, 4.04, 24.02], [-5.95, 4.05, 23.95], [-7.94, 0.52, 25.57], [-7.92, 4.48, 25.39], [-7.6, 2.59, 26.87], [-14.02, 7.99, 6.72], [-15.51, 8.01, 8.51], [-12.55, 8.02, 8.52], [-8.01, -2.0, 9.83], [-12.02, 6.01, 9.83], [-10.02, -1.98, 11.26], [-14.02, 5.99, 11.26], [-14.03, 8.01, 12.67], [-10.02, 8.01, 12.67], [-12.02, 4.01, 14.09], [-12.02, 8.01, 14.09], [-8.01, -2.0, 15.5], [-12.02, 6.01, 15.5], [-10.02, -2.0, 16.92], [-14.03, 6.01, 16.92], [-14.03, 8.01, 18.34], [-10.02, 8.01, 18.34], [-12.02, 4.01, 19.75], [-12.02, 8.01, 19.75], [-8.07, -2.0, 21.16], [-11.94, 6.04, 21.14], [-10.0, 6.07, 22.69], [-6.16, -1.91, 22.66], [-14.19, 7.94, 23.9], [-10.42, 8.14, 24.18], [-12.07, 3.91, 25.21], [-12.46, 7.71, 25.58], [-12.9, 5.59, 26.69], [-2.0, 3.98, 6.72], [-3.48, 4.01, 8.51], [-12.55, 0.0, 8.52], [-12.02, 2.0, 9.83], [-12.02, -2.0, 9.83], [-14.03, 2.03, 11.26], [-2.0, 1.98, 11.26], [-2.0, 4.01, 12.67], [-10.02, 0.0, 12.67], [0.0, 0.0, 14.09], [-12.02, 0.0, 14.09], [-12.02, 2.0, 15.5], [-12.02, -2.0, 15.5], [-14.03, 2.0, 16.92], [-2.0, 2.0, 16.92], [-2.0, 4.01, 18.34], [-10.02, 0.0, 18.34], [0.0, 0.0, 19.75], [-12.02, 0.0, 19.75], [-11.98, 2.0, 21.18], [-12.07, -2.0, 21.23], [-10.03, -1.97, 22.61], [-9.97, 2.01, 22.61], [-2.04, 3.97, 24.08], [-9.89, 0.02, 24.04], [-4.15, 11.78, 25.32], [-11.94, -0.4, 25.3], [-11.76, -2.32, 26.7], [-6.01, 7.99, 6.72], [-7.49, 8.01, 8.51], [-4.53, 8.02, 8.52], [-4.01, 10.02, 9.83], [-4.0, 6.01, 9.83], [-6.01, 10.04, 11.26], [-6.01, 5.99, 11.26], [-6.01, 8.01, 12.67], [-14.03, 4.01, 12.67], [-4.01, 4.01, 14.09], [-4.01, 8.01, 14.09], [-4.01, 10.02, 15.5], [-4.01, 6.01, 15.5], [-6.01, 10.02, 16.92], [-6.01, 6.01, 16.92], [-6.01, 8.01, 18.34], [-14.03, 4.01, 18.34], [-4.01, 4.01, 19.75], [-4.01, 8.01, 19.75], [-4.07, 10.01, 21.14], [-3.97, 6.0, 21.1], [-2.01, 5.91, 22.53], [-13.99, 6.01, 22.42], [-5.94, 8.02, 23.95], [-14.0, 4.0, 23.76], [-4.07, 4.39, 25.46], [-3.89, 8.62, 25.16], [-3.73, 6.64, 26.54], [-6.01, -0.02, 6.72], [-7.49, -0.0, 8.51], [-4.53, 0.0, 8.52], [-4.01, 2.0, 9.83], [-8.01, 10.02, 9.83], [-6.01, 2.03, 11.26], [-10.02, 9.99, 11.26], [-6.01, 0.0, 12.67], [-2.0, 0.0, 12.67], [-8.01, 8.01, 14.09], [-4.01, 0.0, 14.09], [-4.01, 2.0, 15.5], [-8.01, 10.02, 15.5], [-6.01, 2.0, 16.92], [-6.01, -2.0, 16.92], [-6.01, 0.0, 18.34], [-2.0, 0.0, 18.34], [-8.01, 8.01, 19.75], [-4.01, 0.0, 19.75], [-3.99, 2.0, 21.15], [-8.15, 10.01, 21.18], [-6.13, 9.97, 22.52], [-2.09, 1.95, 22.67], [-5.99, 0.08, 24.11], [-2.2, -0.15, 24.03], [-7.41, 7.05, 25.72], [-4.12, -0.81, 25.45], [-8.98, 8.88, 26.03], [-10.9, 7.73, 44.44], [-5.42, 7.33, 45.17], [-6.78, 6.88, 42.97], [-8.96, 8.38, 42.87], [-4.46, 9.87, 40.75], [-5.31, 7.36, 40.78], [-6.79, 6.87, 38.65], [-8.97, 8.37, 38.65], [-10.47, 7.87, 36.53], [-5.3, 7.37, 36.53], [-6.79, 6.87, 34.4], [-8.97, 8.37, 34.4], [-10.5, 7.9, 32.31], [-5.27, 7.41, 32.32], [-6.8, 6.71, 30.34], [-8.83, 8.41, 30.32], [-10.13, 8.16, 28.11], [-5.79, 7.48, 27.91], [-4.89, 9.73, 44.44], [-11.44, 5.32, 45.17], [-12.79, 4.88, 42.97], [-14.97, 6.37, 42.87], [-10.48, 7.87, 40.75], [-11.32, 5.36, 40.78], [-12.8, 4.86, 38.65], [-14.98, 6.36, 38.65], [-4.46, 9.87, 36.53], [-11.31, 5.36, 36.53], [-12.8, 4.86, 34.4], [-14.98, 6.36, 34.4], [-4.39, 9.92, 32.17], [-11.29, 5.4, 32.35], [-12.76, 5.04, 30.19], [-15.12, 6.25, 29.85], [-4.65, 9.97, 27.37], [-10.87, 5.44, 28.31], [-9.57, 3.72, 44.44], [-4.09, 3.32, 45.17], [-5.44, 2.87, 42.97], [-7.62, 4.37, 42.87], [-3.13, 5.86, 40.75], [-3.97, 3.36, 40.78], [-5.46, 2.86, 38.65], [-7.63, 4.36, 38.65], [-9.13, 3.86, 36.53], [-3.96, 3.36, 36.53], [-5.46, 2.86, 34.4], [-7.63, 4.36, 34.4], [-9.07, 3.93, 32.24], [-4.03, 3.32, 32.2], [-5.61, 2.84, 30.03], [-7.73, 4.35, 30.06], [-9.73, 3.11, 27.61], [-3.83, 3.39, 27.98], [-3.56, 5.72, 44.44], [-10.1, 1.31, 45.17], [-11.45, 0.87, 42.97], [-13.64, 2.37, 42.87], [-9.14, 3.86, 40.75], [-9.98, 1.35, 40.78], [-11.47, 0.86, 38.65], [-13.65, 2.36, 38.65], [-3.12, 5.87, 36.53], [-9.97, 1.36, 36.53], [-11.47, 0.86, 34.4], [-13.65, 2.36, 34.4], [-3.22, 5.8, 32.38], [-9.88, 1.38, 32.32], [-11.79, 0.71, 30.75], [-13.61, 2.5, 30.42], [-2.31, 5.6, 28.14], [-11.96, 1.74, 26.89], [-8.23, -0.29, 44.44], [-2.75, -0.69, 45.17], [-4.11, -1.14, 42.97], [-6.29, 0.36, 42.87], [-1.79, 1.86, 40.75], [-2.64, -0.65, 40.78], [-4.12, -1.15, 38.65], [-6.3, 0.35, 38.65], [-7.79, -0.14, 36.53], [-2.62, -0.65, 36.53], [-4.12, -1.15, 34.4], [-6.3, 0.35, 34.4], [-7.74, -0.2, 32.22], [-2.61, -0.64, 32.27], [-4.18, -1.07, 30.21], [-6.39, 0.3, 30.0], [-7.49, -0.62, 27.65], [-2.92, -0.61, 27.9], [-2.22, 1.71, 44.44], [-8.76, -2.69, 45.17], [-10.12, -3.14, 42.97], [-12.3, -1.64, 42.87], [-7.8, -0.15, 40.75], [-8.65, -2.65, 40.78], [-10.13, -3.15, 38.65], [-12.31, -1.65, 38.65], [-1.78, 1.86, 36.53], [-8.64, -2.65, 36.53], [-10.13, -3.15, 34.4], [-12.31, -1.65, 34.4], [-1.82, 1.87, 32.32], [-8.69, -2.68, 32.21], [-10.22, -3.32, 30.09], [-12.36, -1.72, 30.21], [-1.77, 1.8, 27.88], [-8.55, -3.0, 27.99]], "largest_force_eV_per_A": 0.063}, "notes_on_the_results": {"warnings": ["Alone, the slab of AlAs has states deep in its gap, as a face that isn't fully reconstructed does. Its bare levels, the dipole and the work may therefore be far from a real surface's, and so may the line-up where the crystals hardly bond.", "The joined cell has rearranged, moving an atom of As in AlAs by 1.7 Å and an atom of Te in ZnTe by 2.3 Å, and another search could end elsewhere."]}, "run_times": ["structure search with the learned potential PET-MAD and D3 (248 atoms): 573 s on 16 vCPUs (AMD EPYC).", "r²SCAN+rVV10 potentials and edges of a bulk crystal in our DFT code, 2 runs (2 atoms): 4 s each on 16 vCPUs (AMD EPYC).", "HSE06 band edges of a bulk crystal in our DFT code, 2 runs (2 atoms): 6 to 26 s each on 16 vCPUs (AMD EPYC, Intel Xeon).", "r²SCAN+rVV10 relaxation of a slab in our DFT code, 5 runs (108 to 248 atoms): 111 to 3,603 s each on 16 vCPUs (AMD EPYC).", "r²SCAN+rVV10 single point of a slab in our DFT code, 5 runs (108 to 248 atoms): 104 to 615 s each on 16 vCPUs (AMD EPYC, Intel Xeon)."]}